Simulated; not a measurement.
{"material": "F-43m BeS(110) on F-43m LiAlSi(110)", "family": "junctions of semiconductors and insulators", "design": {"substrate": "LiAlSi", "film": "BeS", "fit": 1}, "method": "One abrupt interface between two stoichiometric slabs in vacuum, at 0 K, with the film strained to the substrate. Indices are on the axes of each space group's standard setting. Each crystal was relaxed beforehand in r²SCAN+rVV10 in VASP. The learned potential PET-MAD ranked its faces and endings, and with D3 chose the arrangement, and but for magnetic metals and some other magnets set the film's thinning and inner displacements and each slab's far face, which DFT holds as they are. r²SCAN+rVV10 in our DFT code (PAW, 480 eV, dipole correction) relaxed up to 6 Å on each side of the interface, and the same atoms of each slab alone, for up to three pairs of endings. The values are those of the pair with the highest work of separation less the cost of its two cuts, which is the potential's less what the bare slabs gain in DFT. Band edges are those of the unstrained bulk crystals in HSE06, plus any spin–orbit shift from r²SCAN in VASP, lined up by the atoms' potentials in each slab's middle, and followed to the interface along any field there.", "check_against_measurements": {"summary": "The valence offsets were compared with published measurements on 103 pairs, whatever face was measured, and the conduction offsets on 40, many of them derived from measured gaps. They were 0.91 and 0.93 eV off (root mean square). Half of the valence offsets were within 0.38 eV, but 19 missed by over 1 eV, and the worst by 3.9 eV. Sorted afterwards, those with a face that is said to be made neutral by a partly filled plane, or with a warning of a field, did no better than predicting no change, and those with a gap of over 6 eV were about 1.2 eV off. The work and the dipole are unchecked. About a fifth of the library was added after this comparison: most of its magnets, ordered alloys and semimetals, every crystal of over 24 atoms, and those with Pr, Nd or a noble gas.", "properties": {"valence offset": {"bar": "missed, with a mean error in a change of 0.92 eV, against a bar of 0.35 and 1.76 for predicting no change", "least_change_taken_as_resolved": "0.95 eV"}, "conduction offset": {"bar": "missed, with a mean error in a change of 0.70 eV, against a bar of 0.35 and 1.42 for predicting no change", "least_change_taken_as_resolved": "0.95 eV"}}}, "known_limit": "Our DFT code often warns that a k-mesh, which is shifted off Γ, lacks the crystal's symmetry. For 107 bulk crystals with that warning, the HSE06 gaps were within 0.1 eV of VASP's. Its effect on the slabs is untested.", "warnings": ["Nothing tests how far the two crystals would react in time, or whether this interface could be grown. Other faces, endings or oxygen contents can give very different values."], "substrate": {"formula": "LiAlSi", "space_group": "F-43m", "lattice_lengths_A": [5.909, 5.909, 5.909], "face": "(110)", "cells_in_the_ending": 1, "outer_planes_before_relaxing": "LiAlSi, LiAlSi at 2.1 Å", "on_the_relaxed_bare_face": "each element's outermost atom lies at a depth of 0.0 Å for Li, 0.3 Å for Si and 0.8 Å for Al", "hse06_gap_eV": 0.46, "r2scan_rvv10_gap_without_spin_orbit_coupling_eV": 0.27, "spin_orbit_coupling_included": false, "bare_ionisation_energy_eV": 4.07, "bare_electron_affinity_eV": 3.6}, "film": {"formula": "BeS", "space_group": "F-43m", "lattice_lengths_A": [4.865, 4.865, 4.865], "face": "(110)", "cells_in_the_ending": 1, "outer_planes_before_relaxing": "BeS, BeS at 1.7 Å", "on_the_relaxed_bare_face": "each element's outermost atom lies at a depth of 0.0 Å for S and 0.5 Å for Be", "note": "The lattice lengths are the unstrained crystal's, and the bare levels the strained film's.", "hse06_gap_eV": 4.08, "r2scan_rvv10_gap_without_spin_orbit_coupling_eV": 3.53, "spin_orbit_coupling_included": false, "bare_ionisation_energy_eV": 7.13, "bare_electron_affinity_eV": 3.06}, "fit": "3 cells of BeS(110) on 2 of LiAlSi(110), with [1-1-2] along [001], in 49.4 Å² and 132 atoms; the film is strained by −0.8% and −0.8% in the plane and +0.5% along its normal", "values": {"valence_offset_eV": -2.36, "conduction_offset_eV": 1.25, "work_of_separation_J_per_m2": 0.38, "shortest_distance_across_A": 2.38, "interface_dipole_eV": 0.7, "alignment": "straddling (type I), with the lower conduction edge in LiAlSi and the higher valence edge in LiAlSi"}, "standard_errors": {}, "definitions": {"valence_offset_eV": "The film's valence edge less the substrate's.", "conduction_offset_eV": "The film's conduction edge less the substrate's.", "work_of_separation_J_per_m2": "The energy to part the interface into two relaxed slabs, with the film still strained.", "shortest_distance_across_A": "The shortest distance between an atom of the substrate and one of the film.", "interface_dipole_eV": "How far joining raises the film's levels against the substrate's, from where a common vacuum level puts them."}, "search": ["the learned potential PET-MAD, with D3's dispersion, relaxed 32 placings, and has a work of separation of 0.52 J/m² for this one", "LiAlSi ends, before relaxing and in one cell of its face, in LiAlSi, LiAlSi at 2.1 Å", "BeS ends, before relaxing and in one cell of its face, in BeS, BeS at 1.7 Å"], "other_endings": [], "bonding": "shortest distance across 2.38 Å (Be–Si, the film's atom first); contacts within 1.17 times their covalent radii and 0.7 Å of both atoms' shortest: Be–Si 2.0 per nm² at 2.38 Å, S–Li 6.1 per nm² at 2.44–2.64 Å, S–Al 2.0 per nm² at 2.60 Å, Be–Li 2.0 per nm² at 2.61 Å", "structure": {"cell_A": [[0.0, 5.909, 0.0], [-8.356, 0.0, 0.0], [0.0, 0.0, 53.76]], "symbols": "Li Al Si Li Al Si Li Al Si Li Al Si Li Al Si Li Al Si Li Al Si Li Al Si Li Al Si Li Al Si Li Al Si Li Al Si Li Al Si Li Al Si Li Al Si Li Al Si Li Al Si Li Al Si Li Al Si Li Al Si Li Al Si Li Al Si Be S Be S Be S Be S Be S Be S Be S Be S Be S Be S Be S Be S Be S Be S Be S Be S Be S Be S Be S Be S Be S Be S Be S Be S Be S Be S Be S Be S Be S Be S Be S Be S Be S", "substrate_atoms": 66, "positions_from_the_learned_potential_A": [[-4.18, 0.16, 6.51], [-8.35, 3.34, 7.3], [-2.09, 4.47, 6.76], [-2.09, 2.92, 8.97], [-2.08, 5.86, 8.87], [-8.35, 1.43, 8.9], [-4.18, 0.01, 11.0], [-4.18, 2.97, 10.99], [-2.09, 4.44, 11.02], [-2.09, 2.95, 13.08], [-2.09, 0.0, 13.08], [-4.18, 1.48, 13.08], [-0.0, 5.91, 15.17], [-4.18, 2.95, 15.17], [-2.09, 4.43, 15.17], [-2.09, 2.95, 17.26], [-2.09, 0.0, 17.26], [-4.18, 1.48, 17.26], [-4.18, 0.0, 19.34], [-0.0, 2.95, 19.34], [-2.09, 4.43, 19.34], [-2.09, 2.95, 21.43], [-2.09, 5.91, 21.43], [-0.0, 1.48, 21.43], [-4.2, 0.01, 23.52], [-4.2, 2.96, 23.54], [-2.09, 4.43, 23.46], [-2.02, 2.98, 25.52], [-2.1, 0.08, 25.45], [-4.17, 1.46, 25.62], [-4.71, 0.25, 28.1], [-4.04, 3.39, 27.25], [-1.93, 4.72, 27.47], [-8.35, 0.16, 6.51], [-4.18, 3.34, 7.3], [-6.27, 4.47, 6.76], [-6.27, 2.92, 8.97], [-6.26, 5.86, 8.87], [-4.17, 1.43, 8.9], [-8.36, 0.01, 11.0], [-8.35, 2.97, 10.99], [-6.27, 4.44, 11.02], [-6.27, 2.95, 13.08], [-6.27, 0.0, 13.08], [0.0, 1.48, 13.08], [-4.18, 5.91, 15.17], [0.0, 2.95, 15.17], [-6.27, 4.43, 15.17], [-6.27, 2.95, 17.26], [-6.27, 0.0, 17.26], [0.0, 1.48, 17.26], [0.0, 0.0, 19.34], [-4.18, 2.95, 19.34], [-6.27, 4.43, 19.34], [-6.27, 2.95, 21.43], [-6.27, 5.91, 21.43], [-4.18, 1.48, 21.43], [-8.34, 5.9, 23.51], [-8.33, 2.95, 23.54], [-6.26, 4.44, 23.51], [-6.28, 2.86, 25.56], [-6.29, 5.82, 25.7], [-0.0, 1.4, 25.62], [-7.92, 0.28, 28.32], [-0.11, 3.15, 27.41], [-6.29, 4.23, 27.7], [-1.61, 4.88, 46.75], [-0.76, 3.13, 47.25], [-1.41, 2.2, 45.48], [-0.71, 0.23, 45.42], [-1.41, 5.15, 43.69], [-0.72, 3.17, 43.72], [-1.41, 2.2, 41.99], [-0.72, 0.23, 41.99], [-1.41, 5.16, 40.26], [-0.72, 3.18, 40.26], [-1.41, 2.2, 38.53], [-0.72, 0.23, 38.53], [-1.41, 5.16, 36.8], [-0.72, 3.18, 36.8], [-1.41, 2.2, 35.07], [-0.72, 0.23, 35.07], [-1.39, 5.14, 33.32], [-0.71, 3.15, 33.32], [-1.36, 2.1, 31.61], [-0.73, 0.14, 31.48], [-1.62, 4.93, 29.8], [-0.68, 3.03, 29.84], [-4.39, 0.94, 46.75], [-3.54, 5.1, 47.25], [-4.19, 4.17, 45.48], [-3.5, 2.2, 45.42], [-4.2, 1.21, 43.69], [-3.51, 5.14, 43.72], [-4.19, 4.17, 41.99], [-3.5, 2.2, 41.99], [-4.19, 1.22, 40.26], [-3.5, 5.15, 40.26], [-4.19, 4.17, 38.53], [-3.5, 2.2, 38.53], [-4.19, 1.22, 36.8], [-3.5, 5.15, 36.8], [-4.19, 4.17, 35.07], [-3.5, 2.2, 35.07], [-4.2, 1.22, 33.41], [-3.49, 5.18, 33.39], [-4.26, 4.21, 31.74], [-3.45, 2.27, 31.72], [-4.39, 1.01, 30.54], [-3.65, 5.16, 30.03], [-7.18, 2.91, 46.75], [-6.33, 1.16, 47.25], [-6.98, 0.23, 45.48], [-6.29, 4.17, 45.42], [-6.98, 3.18, 43.69], [-6.29, 1.2, 43.72], [-6.98, 0.23, 41.99], [-6.29, 4.17, 41.99], [-6.98, 3.19, 40.26], [-6.29, 1.21, 40.26], [-6.98, 0.23, 38.53], [-6.29, 4.17, 38.53], [-6.98, 3.19, 36.8], [-6.29, 1.21, 36.8], [-6.98, 0.23, 35.07], [-6.29, 4.17, 35.07], [-7.0, 3.2, 33.36], [-6.3, 1.22, 33.32], [-7.0, 0.26, 31.59], [-6.31, 4.21, 31.64], [-6.95, 3.28, 29.91], [-6.24, 1.32, 29.85]], "relaxed_positions_A": [[-4.18, 0.16, 6.51], [-8.35, 3.34, 7.3], [-2.09, 4.47, 6.76], [-2.09, 2.92, 8.97], [-2.08, 5.86, 8.87], [-8.35, 1.43, 8.9], [-4.18, 0.01, 11.0], [-4.18, 2.97, 10.99], [-2.09, 4.44, 11.02], [-2.09, 2.95, 13.08], [-2.09, 0.0, 13.08], [-4.18, 1.48, 13.08], [0.0, 5.91, 15.17], [-4.18, 2.95, 15.17], [-2.09, 4.43, 15.17], [-2.09, 2.95, 17.26], [-2.09, 0.0, 17.26], [-4.18, 1.48, 17.26], [-4.18, 0.0, 19.34], [0.0, 2.95, 19.34], [-2.09, 4.43, 19.34], [-2.09, 2.95, 21.43], [-2.09, 5.91, 21.43], [0.0, 1.48, 21.43], [-4.2, 0.01, 23.52], [-4.2, 2.96, 23.53], [-2.1, 4.41, 23.47], [-2.03, 2.95, 25.52], [-2.11, 0.05, 25.46], [-4.17, 1.45, 25.65], [-4.68, 0.22, 28.11], [-4.04, 3.33, 27.28], [-1.95, 4.68, 27.51], [-8.35, 0.16, 6.51], [-4.18, 3.34, 7.3], [-6.27, 4.47, 6.76], [-6.27, 2.92, 8.97], [-6.26, 5.86, 8.87], [-4.17, 1.43, 8.9], [-8.36, 0.01, 11.0], [-8.35, 2.97, 10.99], [-6.27, 4.44, 11.02], [-6.27, 2.95, 13.08], [-6.27, 0.0, 13.08], [0.0, 1.48, 13.08], [-4.18, 5.91, 15.17], [0.0, 2.95, 15.17], [-6.27, 4.43, 15.17], [-6.27, 2.95, 17.26], [-6.27, 0.0, 17.26], [0.0, 1.48, 17.26], [0.0, 0.0, 19.34], [-4.18, 2.95, 19.34], [-6.27, 4.43, 19.34], [-6.27, 2.95, 21.43], [-6.27, 5.91, 21.43], [-4.18, 1.48, 21.43], [-8.35, 5.89, 23.51], [-8.34, 2.95, 23.54], [-6.26, 4.44, 23.53], [-6.29, 2.85, 25.55], [-6.29, 5.82, 25.7], [-0.01, 1.37, 25.64], [-7.9, 0.27, 28.24], [-0.09, 3.15, 27.37], [-6.28, 4.2, 27.73], [-1.6, 4.92, 46.82], [-0.75, 3.17, 47.32], [-1.4, 2.24, 45.56], [-0.71, 0.27, 45.49], [-1.41, 5.19, 43.76], [-0.72, 3.22, 43.79], [-1.4, 2.24, 42.06], [-0.71, 0.27, 42.06], [-1.4, 5.2, 40.33], [-0.71, 3.22, 40.33], [-1.4, 2.24, 38.6], [-0.71, 0.27, 38.6], [-1.4, 5.2, 36.87], [-0.71, 3.22, 36.87], [-1.4, 2.24, 35.14], [-0.71, 0.27, 35.14], [-1.39, 5.18, 33.37], [-0.71, 3.19, 33.4], [-1.35, 2.16, 31.65], [-0.73, 0.19, 31.56], [-1.61, 4.97, 29.84], [-0.66, 3.09, 29.91], [-4.39, 0.98, 46.82], [-3.54, 5.14, 47.32], [-4.19, 4.21, 45.56], [-3.5, 2.24, 45.49], [-4.19, 1.25, 43.76], [-3.5, 5.19, 43.79], [-4.19, 4.21, 42.06], [-3.5, 2.24, 42.06], [-4.19, 1.26, 40.33], [-3.5, 5.19, 40.33], [-4.19, 4.21, 38.6], [-3.5, 2.24, 38.6], [-4.19, 1.26, 36.87], [-3.5, 5.19, 36.87], [-4.19, 4.21, 35.14], [-3.5, 2.24, 35.14], [-4.2, 1.26, 33.46], [-3.49, 5.21, 33.46], [-4.25, 4.25, 31.78], [-3.46, 2.31, 31.77], [-4.4, 1.07, 30.56], [-3.63, 5.22, 30.1], [-7.17, 2.95, 46.82], [-6.32, 1.2, 47.32], [-6.97, 0.27, 45.56], [-6.28, 4.21, 45.49], [-6.98, 3.22, 43.76], [-6.29, 1.25, 43.79], [-6.98, 0.27, 42.06], [-6.28, 4.21, 42.06], [-6.98, 3.23, 40.33], [-6.28, 1.25, 40.33], [-6.98, 0.27, 38.6], [-6.28, 4.21, 38.6], [-6.98, 3.23, 36.87], [-6.28, 1.25, 36.87], [-6.98, 0.27, 35.14], [-6.28, 4.21, 35.14], [-6.99, 3.24, 33.41], [-6.3, 1.26, 33.4], [-7.0, 0.3, 31.64], [-6.31, 4.24, 31.7], [-6.94, 3.34, 29.93], [-6.26, 1.35, 29.9]], "largest_force_eV_per_A": 0.032}, "run_times": ["structure search with the learned potential PET-MAD and D3 (132 atoms): 188 s on 16 vCPUs (AMD EPYC).", "r²SCAN+rVV10 potentials and edges of a bulk crystal in our DFT code, 2 runs (2 to 3 atoms): 4 to 9 s each on 16 vCPUs (AMD EPYC, Intel Xeon).", "HSE06 band edges of a bulk crystal in our DFT code, 2 runs (2 to 3 atoms): 5 to 6 s each on 16 vCPUs (AMD EPYC).", "r²SCAN+rVV10 relaxation of a slab in our DFT code, 3 runs (66 to 132 atoms): 47 to 191 s each on 16 vCPUs (Intel Xeon).", "r²SCAN+rVV10 single point of a slab in our DFT code, 3 runs (66 to 132 atoms): 20 to 166 s each on 16 vCPUs (AMD EPYC, Intel Xeon)."]}